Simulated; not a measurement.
{"material": "Pnma ZrPtGe(100) on P4mm BaTiO₃(100)", "family": "metals on semiconductors and insulators", "design": {"substrate": "BaTiO3", "film": "ZrPtGe", "fit": 1}, "method": "One abrupt interface between two stoichiometric slabs in vacuum, at 0 K, with the film strained to the substrate. Each crystal was relaxed beforehand in r²SCAN+rVV10 in VASP. The learned potential PET-MAD ranked its faces and endings, and with D3 chose the arrangement, and but for a ferromagnet set the film's thinning and inner displacements and each slab's far face, which DFT holds as they are. r²SCAN+rVV10 in our DFT code (PAW, 480 eV, dipole correction) relaxed up to 6 Å on each side of the interface, and the same atoms of each slab alone, for up to three pairs of endings. The values are those of the pair with the highest work of separation less what its two cuts cost in the potential. Band edges are those of the unstrained bulk crystals in HSE06, plus any spin–orbit shift from r²SCAN in VASP, lined up by the atoms' potentials in each slab's middle, and followed to the interface along any field there.", "check_against_measurements": {"summary": "The barriers were compared with published measurements on 249 pairs, whatever face was measured and with a pair's two barriers related by its measured gap, and were 0.45 eV off for electrons and 0.53 for holes (root mean square), with the largest misses on wide gaps. Their differences between two substrates under one metal beat predicting none, though for electrons only narrowly without the gaps of over 5 eV, but those between two metals on one substrate didn't: they were 0.44 eV off against 0.38, though 70% of those measured at 0.2 eV or more had the right sign. The works were compared with those of 62 pairs, mostly from liquid drops on ceramics or glass and then raised by 28% (the median by which the solid metals' calculated surface energies exceed their liquids' measured surface tensions), and were 0.76 J/m² too high on average, most of all on nitrides, SiC and diamond, and their differences were worse than predicting none (1.04 against 0.54 J/m²). The dipole is unchecked. Where two metals' barriers were calculated to differ by 0.65 eV or more, the measured difference was typically a third of that, so a ranking of metals is the calculation's, and may not hold in real contacts. The 25 electron barriers that were calculated at 0.6 eV or less, with 1.5 eV or more for holes, were 0.5 eV too low on average. About a fifth of the library was added after this comparison: most of its magnets, ordered alloys and semimetals, every crystal of over 24 atoms, and those with Pr, Nd or a noble gas. Eleven electron barriers with those metals, seven of them Cr's, were then 0.77 eV off, or 0.43 without Cr on BN, which was 2.2 eV too low. Three more were stopped unfinished.", "properties": {"electron barrier": {"bar": "missed, with an error in a change of substrate of 0.63 eV, against a bar of 0.40 and 1.31 for predicting no change", "least_change_taken_as_resolved": "0.65 eV"}, "hole barrier": {"bar": "missed, with an error in a change of substrate of 0.80 eV, against a bar of 0.40 and 1.71 for predicting no change", "least_change_taken_as_resolved": "0.8 eV"}}, "failed": {"a barrier's change between two metals on one substrate": "an error of 0.44 eV, against a bar of 0.40 and 0.38 for predicting no change", "work of separation": "an error in a change of 1.04 J/m², against a bar of 0.45 and 0.54 for predicting no change"}}, "known_limit": "Against measurements of liquid metals on crystals with a gap, this method's works of separation did worse than predicting no change. They are those of ideal, clean faces, and can be many times the measured ones, above all on diamond, SiC and nitrides. Where a line on other endings gives only their values, their warnings weren't printed. Such an ending may have a field, charge in its bands, next to no gap or rearranged atoms, as about half of those in a test of junctions did.", "warnings": ["Nothing tests whether the two crystals would react, or whether this interface could be grown. Other faces, endings or oxygen contents can give very different values."], "caution": "Some of these results are doubtful; see the notes after them.", "substrate": {"formula": "BaTiO3", "space_group": "P4mm", "lattice_lengths_A": [3.976, 3.976, 4.038], "face": "(100)", "cells_in_the_ending": 1, "outer_planes_before_relaxing": "TiO₂, BaO at 2.0 Å", "hse06_gap_eV": 3.28, "spin_orbit_coupling_included": true, "bare_ionisation_energy_eV": 7.45, "bare_electron_affinity_eV": 4.16}, "film": {"formula": "ZrPtGe", "space_group": "Pnma", "lattice_lengths_A": [6.677, 3.977, 7.685], "face": "(100)", "cells_in_the_ending": 1, "outer_planes_before_relaxing": "Zr, Zr at 0.4 Å, Pt at 1.1 Å, Ge₂ at 1.9 Å", "bare_work_function_eV": 3.56}, "fit": "1 cell of ZrPtGe(100) on 2 of BaTiO₃(100), with [010] along [001], in 32.1 Å² and 74 atoms; the film is strained by +3.5% and +1.5% in the plane and −2.1% along its normal", "values": {"electron_barrier_eV": 0.18, "hole_barrier_eV": 3.1, "work_of_separation_J_per_m2": 3.43, "shortest_distance_across_A": 2.15, "interface_dipole_eV": -0.78}, "standard_errors": {"electron_barrier_eV": 0.2, "hole_barrier_eV": 0.2}, "definitions": {"electron_barrier_eV": "The substrate's conduction edge less the Fermi level.", "hole_barrier_eV": "The Fermi level less the substrate's valence edge.", "work_of_separation_J_per_m2": "The energy to part the interface into two relaxed slabs, with the film still strained.", "shortest_distance_across_A": "The shortest distance between an atom of the substrate and one of the film.", "interface_dipole_eV": "How far joining raises the film's levels against the substrate's, from where a common vacuum level puts them.", "standard_errors": "Rough allowances for tied endings, a field in a slab or charge in r²SCAN's bands. They aren't statistical, and leave out the method's own error."}, "search": ["the learned potential PET-MAD, with D3's dispersion, relaxed 48 placings of 6 pairs of endings, and has a work of separation of 3.58 J/m² for this one", "BaTiO₃ ends, before relaxing and in one cell of its face, in TiO₂, BaO at 2.0 Å", "ZrPtGe ends, before relaxing and in one cell of its face, in Zr, Zr at 0.4 Å, Pt at 1.1 Å, Ge₂ at 1.9 Å"], "other_endings": ["in the same DFT with ZrPtGe ending in Zr, Pt at 0.8 Å, Ge₂ at 1.5 Å, Pt at 2.2 Å, which ranks 0.79 J/m² behind: electron barrier 0.15 eV, hole barrier 3.13 eV, dipole −0.89 eV and work of separation 2.55 J/m²", "in the same DFT with BaTiO₃ ending in BaO, TiO₂ at 2.0 Å and ZrPtGe ending in Zr, Pt at 0.8 Å, Ge₂ at 1.5 Å, Pt at 2.2 Å, which ranks 1.42 J/m² behind: electron barrier 0.13 eV, hole barrier 3.16 eV, dipole +2.75 eV and work of separation 1.91 J/m²"], "bonding": "shortest distance across 2.15 Å (Zr–O, the film's atom first); contacts within 1.17 times their covalent radii and 0.7 Å of both atoms' shortest: Zr–O 15.6 per nm² at 2.15–2.42 Å, Pt–Ti 3.1 per nm² at 2.80 Å", "structure": {"cell_A": [[0.0, 4.038, 0.0], [-7.952, 0.0, 0.0], [0.0, 0.0, 44.8]], "symbols": "Ba O Ti O O Ba O Ti O O Ba O Ti O O Ba O Ti O O Ba O Ti O O Ba O Ti O O Ba O Ti O O Ba O Ti O O Ba O Ti O O Ba O Ti O O Pt Ge Ge Pt Zr Zr Pt Ge Ge Pt Zr Zr Pt Ge Ge Pt Zr Zr Pt Ge Ge Pt Zr Zr", "substrate_atoms": 50, "positions_from_the_learned_potential_A": [[-3.97, 0.02, 6.81], [-2.0, 1.97, 6.76], [-1.97, 2.07, 8.65], [-1.99, 3.97, 8.66], [-3.98, 1.98, 8.67], [-3.97, 0.01, 10.71], [-1.99, 1.97, 10.7], [-1.99, 2.09, 12.67], [-1.99, 3.95, 12.67], [-3.98, 1.97, 12.67], [-3.98, 0.01, 14.66], [-1.99, 1.97, 14.66], [-1.99, 2.09, 16.65], [-1.99, 3.95, 16.65], [-3.98, 1.97, 16.65], [-3.98, 0.01, 18.64], [-1.99, 1.97, 18.64], [-1.97, 2.05, 20.58], [-1.96, 3.97, 20.64], [-3.97, 1.98, 20.65], [-3.94, 4.02, 22.48], [-1.94, 1.99, 22.68], [-2.02, 1.99, 24.67], [-2.24, 4.01, 24.67], [-4.0, 1.99, 24.65], [-7.94, 0.02, 6.81], [-5.97, 1.97, 6.76], [-5.95, 2.07, 8.65], [-5.97, 3.97, 8.66], [-0.01, 1.98, 8.67], [-7.95, 0.01, 10.71], [-5.97, 1.97, 10.7], [-5.96, 2.09, 12.67], [-5.96, 3.95, 12.67], [0.0, 1.97, 12.67], [0.0, 0.01, 14.66], [-5.96, 1.97, 14.66], [-5.96, 2.09, 16.65], [-5.96, 3.95, 16.65], [0.0, 1.97, 16.65], [0.0, 0.01, 18.64], [-5.96, 1.97, 18.64], [-5.99, 2.05, 20.54], [-5.98, 3.97, 20.65], [-7.94, 1.97, 20.65], [-0.04, 4.02, 22.64], [-6.02, 1.99, 22.67], [-5.89, 1.99, 24.49], [-5.75, 4.01, 24.74], [-7.9, 1.99, 24.89], [-1.72, 4.0, 38.04], [-3.26, 1.99, 38.03], [-7.03, 4.01, 37.92], [-5.69, 1.99, 37.08], [-0.62, 1.99, 36.52], [-3.78, 4.0, 36.14], [-6.73, 4.01, 35.26], [-5.24, 1.98, 34.62], [-1.28, 4.01, 34.56], [-2.75, 1.99, 33.96], [-7.64, 1.99, 33.17], [-4.71, 4.0, 32.8], [-1.65, 4.01, 32.02], [-3.16, 1.99, 31.41], [-7.08, 4.01, 31.3], [-5.62, 1.99, 30.61], [-0.74, 1.99, 30.02], [-3.68, 4.0, 29.53], [-6.62, 4.01, 28.65], [-5.12, 1.99, 27.91], [-1.26, 4.0, 28.13], [-2.59, 1.99, 27.45], [-7.73, 1.99, 26.96], [-3.96, 4.01, 25.99]], "relaxed_positions_A": [[-3.97, 0.02, 6.81], [-2.0, 1.97, 6.76], [-1.97, 2.07, 8.65], [-1.99, 3.97, 8.66], [-3.98, 1.98, 8.67], [-3.97, 0.01, 10.71], [-1.99, 1.97, 10.7], [-1.99, 2.09, 12.67], [-1.99, 3.95, 12.67], [-3.98, 1.97, 12.67], [-3.98, 0.01, 14.66], [-1.99, 1.97, 14.66], [-1.99, 2.09, 16.65], [-1.99, 3.95, 16.65], [-3.98, 1.97, 16.65], [-3.98, 0.01, 18.64], [-1.99, 1.97, 18.64], [-1.95, 2.06, 20.63], [-1.97, 3.97, 20.64], [-4.0, 1.98, 20.64], [-3.94, 4.03, 22.48], [-1.97, 1.99, 22.64], [-1.97, 2.0, 24.71], [-2.24, 4.01, 24.66], [-3.99, 1.99, 24.67], [-7.94, 0.02, 6.81], [-5.97, 1.97, 6.76], [-5.95, 2.07, 8.65], [-5.97, 3.97, 8.66], [-0.01, 1.98, 8.67], [-7.95, 0.01, 10.71], [-5.97, 1.97, 10.7], [-5.96, 2.09, 12.67], [-5.96, 3.95, 12.67], [0.0, 1.97, 12.67], [0.0, 0.01, 14.66], [-5.96, 1.97, 14.66], [-5.96, 2.09, 16.65], [-5.96, 3.95, 16.65], [0.0, 1.97, 16.65], [0.0, 0.01, 18.64], [-5.96, 1.97, 18.64], [-5.97, 2.08, 20.6], [-5.99, 3.96, 20.65], [-7.96, 1.97, 20.64], [-0.03, 4.03, 22.65], [-6.03, 1.98, 22.64], [-5.89, 2.0, 24.54], [-5.75, 4.01, 24.76], [-7.95, 1.99, 24.76], [-1.6, 4.01, 37.99], [-3.14, 1.99, 37.99], [-6.91, 4.01, 37.88], [-5.57, 1.99, 37.03], [-0.5, 1.99, 36.47], [-3.66, 4.01, 36.09], [-6.62, 4.01, 35.22], [-5.12, 1.99, 34.58], [-1.17, 4.01, 34.52], [-2.64, 1.99, 33.92], [-7.52, 1.99, 33.12], [-4.6, 4.01, 32.75], [-1.54, 4.01, 31.97], [-3.07, 1.99, 31.37], [-6.97, 4.01, 31.27], [-5.55, 1.99, 30.55], [-0.64, 1.99, 29.97], [-3.57, 4.01, 29.51], [-6.56, 4.01, 28.6], [-4.99, 1.99, 27.9], [-1.16, 4.01, 28.07], [-2.48, 1.99, 27.46], [-7.56, 1.99, 26.87], [-3.94, 4.01, 26.0]], "largest_force_eV_per_A": 0.028}, "notes_on_the_results": {"warnings": ["The Fermi level has reached r²SCAN's own conduction band, whose carriers hold it back, so the barriers are less sure. The edges are read just behind the relaxed atoms."]}, "run_times": ["structure search with the learned potential PET-MAD and D3 (74 atoms): 185 s on 16 vCPUs (AMD EPYC).", "r²SCAN+rVV10 potentials and edges of a bulk crystal in our DFT code (5 atoms): 7 s on 16 vCPUs (Intel Xeon).", "HSE06 band edges of a bulk crystal in our DFT code (5 atoms): 14 s on 16 vCPUs (Intel Xeon).", "r²SCAN+rVV10 relaxation of a slab in our DFT code, 7 runs (24 to 74 atoms): 39 to 497 s each on 16 vCPUs (AMD EPYC, Intel Xeon).", "r²SCAN+rVV10 single point of a slab in our DFT code, 7 runs (24 to 74 atoms): 21 to 213 s each on 16 vCPUs (AMD EPYC, Intel Xeon)."]}